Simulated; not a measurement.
{"series": "Substitutional Zn at the 1/2⟨111⟩ 71° mixed dislocation in bcc elements", "what_changes": "the host", "about": "These values are gathered from the members' own records, and the series may have further members that aren't given here. A pair of members is compared in the methods that have both. The methods disagree on it if two put it in opposite orders, each by more than any stated margin, and it's otherwise too close to tell if one is within that margin. Signs are counted likewise. A percentage is null where the mean size is within the margin. Agreement between methods doesn't show that they're right.", "quantities": [{"quantity": "the binding energy at the best place found, in eV (positive for attraction)", "methods_and_checks": ["Plane-wave PAW DFT, on periodic arrays of dislocations 1 to 4 nm apart. PBEsol relaxed the structures, or RPBE those of Fe, Co and Ni, and the other methods are single points. This kind of calculation narrowly missed its check against measurements. r²SCAN gave 9 of 13 bindings within a factor of 1.5 (median error 18%), while H in Al, N in Fe, O in Ta and Ag in Al were 36 to 70% too weak. Differences between like cases had 13 of 16 signs right, but a median error of 53%, where 50% was allowed. That covers only the hosts Al, Fe, Ni, Cu, Ag, Ta and W."], "members": [{"member": "Nb", "PBEsol": 0.41, "r²SCAN": 0.43, "RPBE": 0.39}, {"member": "Mo", "PBEsol": 0.68, "r²SCAN": 0.74, "RPBE": 0.61}, {"member": "Ta", "PBEsol": 0.66, "r²SCAN": 0.72, "RPBE": 0.63}, {"member": "W", "PBEsol": 0.94, "r²SCAN": 0.98, "RPBE": 0.82}], "agreement": {"margin": 0.03, "all methods": {"on_each_member's_sign": {"agree": 4, "disagree": 0}, "on_each_pair's_order": {"agree": 5, "disagree": 0, "too_close_to_tell": 1}}, "r²SCAN against PBEsol": {"on_each_member's_sign": {"agree": 4, "disagree": 0}, "on_each_pair's_order": {"agree": 5, "disagree": 0, "too_close_to_tell": 1}, "mean_difference": 0.045, "mean_absolute_difference_as_percent_of_the_mean_size": 6.7, "mean_absolute_difference_in_changes_between_members_as_percent_of_their_mean_size": 8.7}, "RPBE against PBEsol": {"on_each_member's_sign": {"agree": 4, "disagree": 0}, "on_each_pair's_order": {"agree": 5, "disagree": 0, "too_close_to_tell": 1}, "mean_difference": -0.06, "mean_absolute_difference_as_percent_of_the_mean_size": 8.9, "mean_absolute_difference_in_changes_between_members_as_percent_of_their_mean_size": 21.1}}}]}